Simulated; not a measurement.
{"material": "P6₃/mmc K₃P(10-10) on R-3m CdCl₂(0001)", "family": "junctions of semiconductors and insulators", "design": {"substrate": "CdCl2", "film": "K3P", "fit": 1}, "method": "One abrupt interface between two stoichiometric slabs in vacuum, at 0 K, with the film strained to the substrate. Indices are on the axes of each space group's standard setting. Each crystal was relaxed beforehand in r²SCAN+rVV10 in VASP. The learned potential PET-MAD ranked its faces and endings, and with D3 chose the arrangement, and but for magnetic metals and some other magnets set the film's thinning and inner displacements and each slab's far face, which DFT holds as they are. r²SCAN+rVV10 in our DFT code (PAW, 480 eV, dipole correction) relaxed up to 6 Å on each side of the interface, and the same atoms of each slab alone, for up to three pairs of endings. The values are those of the pair with the highest work of separation less the cost of its two cuts, which is the potential's less what the bare slabs gain in DFT. Band edges are those of the unstrained bulk crystals in HSE06, plus any spin–orbit shift from r²SCAN in VASP, lined up by the atoms' potentials in each slab's middle, and followed to the interface along any field there.", "check_against_measurements": {"summary": "The valence offsets were compared with published measurements on 103 pairs, whatever face was measured, and the conduction offsets on 40, many of them derived from measured gaps. They were 0.91 and 0.93 eV off (root mean square). Half of the valence offsets were within 0.38 eV, but 19 missed by over 1 eV, and the worst by 3.9 eV. Sorted afterwards, those with a face that is said to be made neutral by a partly filled plane, or with a warning of a field, did no better than predicting no change, and those with a gap of over 6 eV were about 1.2 eV off. The work and the dipole are unchecked. About a fifth of the library was added after this comparison: most of its magnets, ordered alloys and semimetals, every crystal of over 24 atoms, and those with Pr, Nd or a noble gas.", "properties": {"valence offset": {"bar": "missed, with a mean error in a change of 0.92 eV, against a bar of 0.35 and 1.76 for predicting no change", "least_change_taken_as_resolved": "0.95 eV"}, "conduction offset": {"bar": "missed, with a mean error in a change of 0.70 eV, against a bar of 0.35 and 1.42 for predicting no change", "least_change_taken_as_resolved": "0.95 eV"}}}, "known_limit": "Our DFT code often warns that a k-mesh, which is shifted off Γ, lacks the crystal's symmetry. For 107 bulk crystals with that warning, the HSE06 gaps were within 0.1 eV of VASP's. Its effect on the slabs is untested.", "warnings": ["Nothing tests how far the two crystals would react in time, or whether this interface could be grown. Other faces, endings or oxygen contents can give very different values."], "caution": "Some of these results are doubtful; see the notes after them.", "substrate": {"formula": "CdCl2", "space_group": "R-3m", "lattice_lengths_A": [3.84, 3.84, 17.376], "face": "(0001)", "cells_in_the_ending": 1, "outer_planes_before_relaxing": "Cl, Cd at 1.4 Å, Cl at 2.9 Å", "on_the_relaxed_bare_face": "each element's outermost atom lies at a depth of 0.0 Å for Cl and 1.4 Å for Cd", "hse06_gap_eV": 4.86, "r2scan_rvv10_gap_without_spin_orbit_coupling_eV": 4.06, "spin_orbit_coupling_included": true, "bare_ionisation_energy_eV": 8.77, "bare_electron_affinity_eV": 3.91}, "film": {"formula": "K3P", "space_group": "P6_3/mmc", "lattice_lengths_A": [5.642, 5.642, 9.967], "face": "(10-10)", "cells_in_the_ending": 1, "outer_planes_before_relaxing": "K, K₂P at 1.6 Å (the cut goes through a plane of K₂, and leaves it partly filled, with K)", "on_the_relaxed_bare_face": "each element's outermost atom lies at a depth of 0.0 Å for K and 1.7 Å for P", "note": "The lattice lengths are the unstrained crystal's, and the bare levels the strained film's.", "hse06_gap_eV": 0.87, "r2scan_rvv10_gap_without_spin_orbit_coupling_eV": 0.59, "spin_orbit_coupling_included": false, "bare_ionisation_energy_eV": 2.47, "bare_electron_affinity_eV": 1.6}, "fit": "2 cells of K₃P(10-10) on 9 of CdCl₂(0001), with [1-21-3] along [1-210], in 114.9 Å² and 188 atoms; the film is strained by +2.1% and +0.1% in the plane and −0.9% along its normal", "values": {"valence_offset_eV": 4.34, "conduction_offset_eV": 0.35, "work_of_separation_J_per_m2": 0.26, "shortest_distance_across_A": 3.03, "interface_dipole_eV": -1.96, "alignment": "staggered (type II), with the lower conduction edge in CdCl₂ and the higher valence edge in K₃P"}, "standard_errors": {"valence_offset_eV": 0.2, "conduction_offset_eV": 0.2, "interface_dipole_eV": 0.2}, "definitions": {"valence_offset_eV": "The film's valence edge less the substrate's.", "conduction_offset_eV": "The film's conduction edge less the substrate's.", "work_of_separation_J_per_m2": "The energy to part the interface into two relaxed slabs, with the film still strained.", "shortest_distance_across_A": "The shortest distance between an atom of the substrate and one of the film.", "interface_dipole_eV": "How far joining raises the film's levels against the substrate's, from where a common vacuum level puts them.", "standard_errors": "Rough allowances for tied endings, a field in a slab, charge in r²SCAN's bands or a semimetal's gap on the k-mesh. They aren't statistical, and leave out the method's own error."}, "search": ["the learned potential PET-MAD, with D3's dispersion, relaxed 32 placings, and has a work of separation of 0.56 J/m² for this one", "CdCl₂ ends, before relaxing and in one cell of its face, in Cl, Cd at 1.4 Å, Cl at 2.9 Å", "K₃P ends, before relaxing and in one cell of its face, in K, K₂P at 1.6 Å (the cut goes through a plane of K₂, and leaves it partly filled, with K)"], "other_endings": [], "bonding": "shortest distance across 3.03 Å (K–Cl, the film's atom first); contacts within 1.17 times their covalent radii and 0.7 Å of both atoms' shortest: K–Cl 8.7 per nm² at 3.03–3.57 Å", "structure": {"cell_A": [[11.52, 0.0, 0.0], [-5.76, 9.977, 0.0], [0.0, 0.0, 60.48]], "symbols": "Cl Cd Cl Cl Cd Cl Cl Cd Cl Cl Cd Cl Cl Cd Cl Cl Cd Cl Cl Cd Cl Cl Cd Cl Cl Cd Cl Cl Cd Cl Cl Cd Cl Cl Cd Cl Cl Cd Cl Cl Cd Cl Cl Cd Cl Cl Cd Cl Cl Cd Cl Cl Cd Cl Cl Cd Cl Cl Cd Cl Cl Cd Cl Cl Cd Cl Cl Cd Cl Cl Cd Cl Cl Cd Cl Cl Cd Cl Cl Cd Cl Cl Cd Cl Cl Cd Cl Cl Cd Cl Cl Cd Cl Cl Cd Cl Cl Cd Cl Cl Cd Cl Cl Cd Cl Cl Cd Cl K K K P K K P K K K K P K K P K K K K P K K P K K K K P K K P K K K K P K K P K K K K P K K P K K K K P K K P K K K K P K K P K K K K P K K P K K K K P K K P K", "substrate_atoms": 108, "positions_from_the_learned_potential_A": [[1.92, 1.11, 6.94], [1.92, 3.32, 8.38], [-0.0, 2.22, 9.82], [1.92, 3.33, 12.78], [-0.0, 2.22, 14.22], [1.92, 1.11, 15.66], [-0.0, 2.22, 18.57], [1.92, 1.11, 20.01], [1.92, 3.33, 21.45], [1.91, 1.1, 24.33], [0.01, 0.03, 25.75], [0.02, 2.23, 27.27], [-0.0, 4.43, 6.94], [-0.0, 6.65, 8.38], [-1.92, 5.54, 9.82], [-0.0, 6.65, 12.78], [-1.92, 5.54, 14.22], [-0.0, 4.43, 15.66], [-1.92, 5.54, 18.57], [-0.0, 4.43, 20.01], [-0.0, 6.65, 21.45], [-0.01, 4.42, 24.34], [-1.89, 3.31, 25.75], [-1.89, 5.54, 27.31], [-1.92, 7.76, 6.94], [-1.92, 9.98, 8.38], [-3.84, 8.87, 9.82], [-1.92, 9.98, 12.78], [-3.84, 8.87, 14.22], [-1.92, 7.76, 15.66], [-3.84, 8.87, 18.57], [-1.92, 7.76, 20.01], [-1.92, 9.98, 21.45], [-1.94, 7.74, 24.35], [-3.81, 6.66, 25.79], [-3.82, 8.9, 27.31], [5.76, 1.11, 6.94], [5.76, 3.32, 8.38], [3.84, 2.22, 9.82], [5.76, 3.33, 12.78], [3.84, 2.22, 14.22], [5.76, 1.11, 15.66], [3.84, 2.22, 18.57], [5.76, 1.11, 20.01], [5.76, 3.33, 21.45], [5.74, 1.14, 24.29], [3.83, 0.0, 25.66], [3.83, 2.21, 27.21], [3.84, 4.43, 6.94], [3.84, 6.65, 8.38], [1.92, 5.54, 9.82], [3.84, 6.65, 12.78], [1.92, 5.54, 14.22], [3.84, 4.43, 15.66], [1.92, 5.54, 18.57], [3.84, 4.43, 20.01], [3.84, 6.65, 21.45], [3.87, 4.45, 24.38], [1.91, 3.31, 25.7], [1.91, 5.54, 27.21], [1.92, 7.76, 6.94], [1.92, 9.98, 8.38], [-0.0, 8.87, 9.82], [1.92, 9.98, 12.78], [-0.0, 8.87, 14.22], [1.92, 7.76, 15.66], [-0.0, 8.87, 18.57], [1.92, 7.76, 20.01], [1.92, 9.98, 21.45], [1.93, 7.72, 24.3], [-0.0, 6.63, 25.68], [-0.01, 8.87, 27.12], [9.6, 1.11, 6.94], [9.6, 3.32, 8.38], [7.68, 2.22, 9.82], [9.6, 3.33, 12.78], [7.68, 2.22, 14.22], [9.6, 1.11, 15.66], [7.68, 2.22, 18.57], [9.6, 1.11, 20.01], [9.6, 3.33, 21.45], [9.66, 1.13, 24.31], [7.69, 0.0, 25.52], [7.7, 2.19, 27.19], [7.68, 4.43, 6.94], [7.68, 6.65, 8.38], [5.76, 5.54, 9.82], [7.68, 6.65, 12.78], [5.76, 5.54, 14.22], [7.68, 4.43, 15.66], [5.76, 5.54, 18.57], [7.68, 4.43, 20.01], [7.68, 6.65, 21.45], [7.71, 4.46, 24.4], [5.78, 3.32, 25.72], [5.8, 5.57, 27.29], [5.76, 7.76, 6.94], [5.76, 9.98, 8.38], [3.84, 8.87, 9.82], [5.76, 9.98, 12.78], [3.84, 8.87, 14.22], [5.76, 7.76, 15.66], [3.84, 8.87, 18.57], [5.76, 7.76, 20.01], [5.76, 9.98, 21.45], [5.8, 7.76, 24.4], [3.85, 6.66, 25.72], [3.83, 8.9, 27.19], [-4.39, 9.63, 53.54], [2.72, 3.74, 51.97], [5.77, 5.52, 51.97], [-0.08, 2.14, 51.79], [2.83, 0.5, 50.23], [5.65, 8.76, 50.23], [5.68, 2.13, 50.34], [-0.08, 2.13, 48.59], [4.24, 4.62, 48.69], [4.22, 1.27, 47.03], [7.15, 2.99, 47.03], [-4.39, 9.62, 47.07], [-1.49, 7.97, 45.43], [7.1, 6.26, 45.42], [1.37, 9.61, 45.38], [-4.4, 9.61, 43.83], [5.68, 2.12, 43.78], [2.78, 3.76, 42.18], [5.71, 5.48, 42.19], [-0.07, 2.13, 42.23], [2.83, 0.49, 40.58], [5.66, 8.75, 40.58], [5.69, 2.13, 40.53], [-0.08, 2.13, 38.98], [4.24, 4.62, 38.94], [4.22, 1.27, 37.34], [7.15, 2.99, 37.34], [-4.39, 9.62, 37.39], [-1.49, 7.97, 35.74], [7.1, 6.26, 35.74], [1.37, 9.61, 35.69], [-4.48, 9.51, 33.76], [5.72, 2.12, 34.18], [2.8, 3.72, 32.59], [5.72, 5.53, 32.51], [0.04, 2.19, 32.57], [3.07, 0.47, 30.32], [5.73, 8.3, 30.05], [5.75, 2.21, 31.1], [1.7, 9.87, 29.41], [-1.51, 4.64, 53.54], [-0.16, 8.73, 51.97], [8.65, 0.53, 51.97], [-2.96, 7.13, 51.79], [-0.05, 5.48, 50.23], [8.53, 3.77, 50.23], [2.8, 7.12, 50.34], [-2.96, 7.12, 48.59], [1.36, 9.61, 48.69], [1.34, 6.25, 47.03], [4.27, 7.98, 47.03], [-1.51, 4.63, 47.07], [1.39, 2.99, 45.43], [9.98, 1.27, 45.42], [4.25, 4.63, 45.38], [-1.52, 4.62, 43.83], [2.8, 7.11, 43.78], [-0.1, 8.75, 42.18], [8.59, 0.5, 42.19], [-2.95, 7.12, 42.23], [-0.05, 5.48, 40.58], [8.54, 3.77, 40.58], [2.81, 7.12, 40.53], [-2.96, 7.11, 38.98], [1.36, 9.61, 38.94], [1.34, 6.25, 37.34], [4.27, 7.98, 37.34], [-1.51, 4.63, 37.39], [1.39, 2.99, 35.74], [9.98, 1.27, 35.74], [4.25, 4.63, 35.69], [-1.64, 4.59, 33.77], [2.74, 7.11, 34.17], [-0.09, 8.83, 32.46], [8.83, 0.56, 32.41], [-2.92, 7.13, 32.18], [0.04, 5.75, 30.36], [8.16, 4.11, 30.11], [2.9, 7.19, 31.08], [3.91, 4.47, 29.43]], "relaxed_positions_A": [[1.92, 1.11, 6.94], [1.92, 3.32, 8.38], [-0.0, 2.22, 9.82], [1.92, 3.33, 12.78], [0.0, 2.22, 14.22], [1.92, 1.11, 15.66], [0.0, 2.22, 18.57], [1.92, 1.11, 20.01], [1.92, 3.33, 21.45], [1.9, 1.09, 24.31], [0.0, 0.03, 25.77], [0.02, 2.22, 27.28], [-0.0, 4.43, 6.94], [-0.0, 6.65, 8.38], [-1.92, 5.54, 9.82], [0.0, 6.65, 12.78], [-1.92, 5.54, 14.22], [0.0, 4.43, 15.66], [-1.92, 5.54, 18.57], [0.0, 4.43, 20.01], [0.0, 6.65, 21.45], [-0.02, 4.42, 24.31], [-1.89, 3.31, 25.78], [-1.89, 5.52, 27.35], [-1.92, 7.76, 6.94], [-1.92, 9.98, 8.38], [-3.84, 8.87, 9.82], [-1.92, 9.98, 12.78], [-3.84, 8.87, 14.22], [-1.92, 7.76, 15.66], [-3.84, 8.87, 18.57], [-1.92, 7.76, 20.01], [-1.92, 9.98, 21.45], [-1.95, 7.74, 24.34], [-3.81, 6.67, 25.83], [-3.84, 8.91, 27.34], [5.76, 1.11, 6.94], [5.76, 3.32, 8.38], [3.84, 2.22, 9.82], [5.76, 3.33, 12.78], [3.84, 2.22, 14.22], [5.76, 1.11, 15.66], [3.84, 2.22, 18.57], [5.76, 1.11, 20.01], [5.76, 3.33, 21.45], [5.73, 1.15, 24.3], [3.82, 0.01, 25.7], [3.8, 2.19, 27.25], [3.84, 4.43, 6.94], [3.84, 6.65, 8.38], [1.92, 5.54, 9.82], [3.84, 6.65, 12.78], [1.92, 5.54, 14.22], [3.84, 4.43, 15.66], [1.92, 5.54, 18.57], [3.84, 4.43, 20.01], [3.84, 6.65, 21.45], [3.87, 4.45, 24.38], [1.9, 3.31, 25.71], [1.89, 5.52, 27.25], [1.92, 7.76, 6.94], [1.92, 9.98, 8.38], [-0.0, 8.87, 9.82], [1.92, 9.98, 12.78], [0.0, 8.87, 14.22], [1.92, 7.76, 15.66], [0.0, 8.87, 18.57], [1.92, 7.76, 20.01], [1.92, 9.98, 21.45], [1.93, 7.71, 24.31], [-0.01, 6.62, 25.71], [-0.03, 8.85, 27.16], [9.6, 1.11, 6.94], [9.6, 3.32, 8.38], [7.68, 2.22, 9.82], [9.6, 3.33, 12.78], [7.68, 2.22, 14.22], [9.6, 1.11, 15.66], [7.68, 2.22, 18.57], [9.6, 1.11, 20.01], [9.6, 3.33, 21.45], [9.65, 1.14, 24.29], [7.69, 0.01, 25.57], [7.71, 2.19, 27.25], [7.68, 4.43, 6.94], [7.68, 6.65, 8.38], [5.76, 5.54, 9.82], [7.68, 6.65, 12.78], [5.76, 5.54, 14.22], [7.68, 4.43, 15.66], [5.76, 5.54, 18.57], [7.68, 4.43, 20.01], [7.68, 6.65, 21.45], [7.7, 4.46, 24.4], [5.77, 3.32, 25.79], [5.81, 5.57, 27.34], [5.76, 7.76, 6.94], [5.76, 9.98, 8.38], [3.84, 8.87, 9.82], [5.76, 9.98, 12.78], [3.84, 8.87, 14.22], [5.76, 7.76, 15.66], [3.84, 8.87, 18.57], [5.76, 7.76, 20.01], [5.76, 9.98, 21.45], [5.79, 7.76, 24.4], [3.84, 6.66, 25.79], [3.84, 8.9, 27.24], [-4.35, 9.65, 53.54], [2.76, 3.77, 51.97], [5.8, 5.55, 51.97], [-0.04, 2.17, 51.79], [2.87, 0.52, 50.24], [5.69, 8.79, 50.23], [5.72, 2.15, 50.34], [-0.04, 2.15, 48.59], [4.28, 4.64, 48.69], [4.26, 1.29, 47.03], [7.19, 3.02, 47.03], [-4.35, 9.64, 47.08], [-1.45, 8.0, 45.43], [7.14, 6.29, 45.42], [1.4, 9.64, 45.38], [-4.37, 9.63, 43.83], [5.72, 2.15, 43.78], [2.82, 3.79, 42.19], [5.75, 5.51, 42.19], [-0.03, 2.16, 42.23], [2.87, 0.52, 40.58], [5.7, 8.78, 40.58], [5.72, 2.16, 40.53], [-0.05, 2.15, 38.98], [4.28, 4.64, 38.94], [4.26, 1.29, 37.34], [7.19, 3.02, 37.34], [-4.35, 9.64, 37.39], [-1.45, 8.0, 35.74], [7.14, 6.29, 35.74], [1.4, 9.64, 35.69], [-4.36, 9.6, 33.9], [5.76, 2.15, 34.18], [2.81, 3.76, 32.62], [5.71, 5.51, 32.55], [0.04, 2.19, 32.52], [2.99, 0.47, 30.41], [5.73, 8.34, 30.2], [5.7, 2.18, 31.09], [1.68, 9.83, 29.46], [-1.47, 4.66, 53.54], [-0.12, 8.75, 51.97], [8.68, 0.56, 51.97], [-2.92, 7.16, 51.79], [-0.01, 5.51, 50.24], [8.57, 3.8, 50.23], [2.84, 7.14, 50.34], [-2.92, 7.14, 48.59], [1.4, 9.63, 48.69], [1.38, 6.28, 47.03], [4.31, 8.0, 47.03], [-1.47, 4.65, 47.08], [1.43, 3.01, 45.43], [10.02, 1.3, 45.42], [4.28, 4.65, 45.38], [-1.49, 4.65, 43.83], [2.84, 7.14, 43.78], [-0.06, 8.77, 42.19], [8.63, 0.52, 42.19], [-2.91, 7.15, 42.23], [-0.01, 5.51, 40.58], [8.58, 3.79, 40.58], [2.84, 7.15, 40.53], [-2.93, 7.14, 38.98], [1.4, 9.63, 38.94], [1.38, 6.28, 37.34], [4.31, 8.0, 37.34], [-1.47, 4.65, 37.39], [1.43, 3.01, 35.74], [10.02, 1.3, 35.74], [4.28, 4.65, 35.69], [-1.53, 4.65, 33.88], [2.79, 7.14, 34.18], [-0.08, 8.82, 32.48], [8.79, 0.56, 32.49], [-2.95, 7.13, 32.25], [0.01, 5.67, 30.42], [8.2, 4.06, 30.24], [2.84, 7.15, 31.08], [3.9, 4.46, 29.47]], "largest_force_eV_per_A": 0.032}, "notes_on_the_results": {"warnings": ["K₃P's bare levels, and so the dipole, are those of its partly filled plane, and may be far from a real surface's. So may the line-up, where the crystals hardly bond.", "In r²SCAN's narrower gaps the two crystals' bands overlap, so charge that passes between them may make the offsets too small."]}, "run_times": ["structure search with the learned potential PET-MAD and D3 (188 atoms): 193 s on 16 vCPUs (AMD EPYC).", "r²SCAN+rVV10 potentials and edges of a bulk crystal in our DFT code, 2 runs (3 to 8 atoms): 5 to 7 s each on 16 vCPUs (AMD EPYC).", "HSE06 band edges of a bulk crystal in our DFT code, 2 runs (3 to 8 atoms): 5 to 8 s each on 16 vCPUs (AMD EPYC).", "r²SCAN+rVV10 relaxation of a slab in our DFT code, 3 runs (80 to 188 atoms): 63 to 2,193 s each on 16 vCPUs (Intel Xeon).", "r²SCAN+rVV10 single point of a slab in our DFT code, 3 runs (80 to 188 atoms): 58 to 465 s each on 16 vCPUs (Intel Xeon)."]}